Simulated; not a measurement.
{"series": "Ordered monolayers: R = pentafluorophenyl; Si–H* + R–CH=CH₂ → Si–CH₂CH₂R*", "what_changes": "the face", "about": "These values are gathered from the members' own records, and the series may have further members that aren't given here. A pair of members is compared in the methods that have both. The methods disagree on it if two put it in opposite orders, each by more than any stated margin, and it's otherwise too close to tell if one is within that margin. Signs are counted likewise. A percentage is null where the mean size is within the margin. Agreement between methods doesn't show that they're right.", "quantities": [{"quantity": "the energy of the equation, per molecule, in eV", "methods_and_checks": ["Plane-wave PAW DFT in VASP 6.6.1, at 0 K with no vibrations. rev-vdW-DF2 relaxed the structures, and r²SCAN+rVV10, optB88-vdW and BEEF-vdW are single points on those. Each member's value is that of its density nearest to close packing, of up to three, leaving out any so crowded that a sparser layer is over 0.1 eV lower per molecule and lower even per area, and if possible any with an unbound molecule. Its note gives that density, which also moves its values. These calculations missed our marks against measured monolayers, as their changes of work function are off by 69 to 87%, mostly too negative, and their energies are unchecked. A second, harder search of 55 random layers found a packing over 0.1 eV lower for 3 of them, by up to 0.3 eV (16%). It moved their changes of work function, which depend strongly on the packing, by about 0.14 eV (12%) on average, and by up to 1.6 eV."], "members": [{"member": "Si(100)-(2×1), with one H on each dimer atom", "note": "At 3.38 molecules per nm².", "rev-vdW-DF2": -1.76, "r²SCAN+rVV10": -1.88, "optB88-vdW": -1.94, "BEEF-vdW": -1.67}, {"member": "Si(111), with one H on each top Si atom", "note": "At 3.13 molecules per nm².", "rev-vdW-DF2": -1.71, "r²SCAN+rVV10": -1.82, "optB88-vdW": -1.86, "BEEF-vdW": -1.54}], "agreement": {"margin": 0.1, "all methods": {"on_each_member's_sign": {"agree": 2, "disagree": 0}, "on_each_pair's_order": {"agree": 0, "disagree": 0, "too_close_to_tell": 1}}, "r²SCAN+rVV10 against rev-vdW-DF2": {"on_each_member's_sign": {"agree": 2, "disagree": 0}, "on_each_pair's_order": {"agree": 0, "disagree": 0, "too_close_to_tell": 1}, "mean_difference": -0.115, "mean_absolute_difference_as_percent_of_the_mean_size": 6.6, "mean_absolute_difference_in_changes_between_members_as_percent_of_their_mean_size": null}, "optB88-vdW against rev-vdW-DF2": {"on_each_member's_sign": {"agree": 2, "disagree": 0}, "on_each_pair's_order": {"agree": 0, "disagree": 0, "too_close_to_tell": 1}, "mean_difference": -0.165, "mean_absolute_difference_as_percent_of_the_mean_size": 9.5, "mean_absolute_difference_in_changes_between_members_as_percent_of_their_mean_size": null}, "BEEF-vdW against rev-vdW-DF2": {"on_each_member's_sign": {"agree": 2, "disagree": 0}, "on_each_pair's_order": {"agree": 0, "disagree": 0, "too_close_to_tell": 1}, "mean_difference": 0.13, "mean_absolute_difference_as_percent_of_the_mean_size": 7.5, "mean_absolute_difference_in_changes_between_members_as_percent_of_their_mean_size": null}}}, {"quantity": "the change of work function, in eV", "methods_and_checks": ["Plane-wave PAW DFT in VASP 6.6.1, at 0 K with no vibrations. rev-vdW-DF2 relaxed the structures, and r²SCAN+rVV10, optB88-vdW and BEEF-vdW are single points on those. Each member's value is that of its density nearest to close packing, of up to three, leaving out any so crowded that a sparser layer is over 0.1 eV lower per molecule and lower even per area, and if possible any with an unbound molecule. Its note gives that density, which also moves its values. These calculations missed our marks against measured monolayers, as their changes of work function are off by 69 to 87%, mostly too negative, and their energies are unchecked. A second, harder search of 55 random layers found a packing over 0.1 eV lower for 3 of them, by up to 0.3 eV (16%). It moved their changes of work function, which depend strongly on the packing, by about 0.14 eV (12%) on average, and by up to 1.6 eV."], "members": [{"member": "Si(100)-(2×1), with one H on each dimer atom", "note": "At 3.38 molecules per nm².", "rev-vdW-DF2": 0.87, "r²SCAN+rVV10": 0.87, "optB88-vdW": 0.89, "BEEF-vdW": 0.89}, {"member": "Si(111), with one H on each top Si atom", "note": "At 3.13 molecules per nm².", "rev-vdW-DF2": 0.91, "r²SCAN+rVV10": 0.91, "optB88-vdW": 0.92, "BEEF-vdW": 0.94}], "agreement": {"margin": 0.3, "all methods": {"on_each_member's_sign": {"agree": 2, "disagree": 0}, "on_each_pair's_order": {"agree": 0, "disagree": 0, "too_close_to_tell": 1}}, "r²SCAN+rVV10 against rev-vdW-DF2": {"on_each_member's_sign": {"agree": 2, "disagree": 0}, "on_each_pair's_order": {"agree": 0, "disagree": 0, "too_close_to_tell": 1}, "mean_difference": 0.0, "mean_absolute_difference_as_percent_of_the_mean_size": 0.0, "mean_absolute_difference_in_changes_between_members_as_percent_of_their_mean_size": null}, "optB88-vdW against rev-vdW-DF2": {"on_each_member's_sign": {"agree": 2, "disagree": 0}, "on_each_pair's_order": {"agree": 0, "disagree": 0, "too_close_to_tell": 1}, "mean_difference": 0.015, "mean_absolute_difference_as_percent_of_the_mean_size": 1.7, "mean_absolute_difference_in_changes_between_members_as_percent_of_their_mean_size": null}, "BEEF-vdW against rev-vdW-DF2": {"on_each_member's_sign": {"agree": 2, "disagree": 0}, "on_each_pair's_order": {"agree": 0, "disagree": 0, "too_close_to_tell": 1}, "mean_difference": 0.025, "mean_absolute_difference_as_percent_of_the_mean_size": 2.8, "mean_absolute_difference_in_changes_between_members_as_percent_of_their_mean_size": null}}}]}